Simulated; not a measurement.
{"material": "R3m GeTe(11-20) on R-3m CuInO₂(01-12)", "family": "junctions of semiconductors and insulators", "design": {"substrate": "CuInO2", "film": "GeTe", "fit": 1}, "method": "One abrupt interface between two stoichiometric slabs in vacuum, at 0 K, with the film strained to the substrate. Indices are on the axes of each space group's standard setting. Each crystal was relaxed beforehand in r²SCAN+rVV10 in VASP. The learned potential PET-MAD ranked its faces and endings, and with D3 chose the arrangement, and but for magnetic metals and some other magnets set the film's thinning and inner displacements and each slab's far face, which DFT holds as they are. r²SCAN+rVV10 in our DFT code (PAW, 480 eV, dipole correction) relaxed up to 6 Å on each side of the interface, and the same atoms of each slab alone, for up to three pairs of endings. The values are those of the pair with the highest work of separation less the cost of its two cuts, which is the potential's less what the bare slabs gain in DFT. Band edges are those of the unstrained bulk crystals in HSE06, plus any spin–orbit shift, lined up by the atoms' potentials in each slab's middle, and followed to the interface along any field there. The spin–orbit shifts of GeTe are HSE06's own, on that build. They're how far the whole zone's edges move, against the mean potential, when the coupling is turned on. The spin–orbit shifts of CuInO₂ are from r²SCAN in VASP.", "check_against_measurements": {"summary": "The valence offsets were compared with published measurements on 103 pairs, whatever face was measured, and the conduction offsets on 40, many of them derived from measured gaps. They were 0.91 and 0.93 eV off (root mean square). Half of the valence offsets were within 0.38 eV, but 19 missed by over 1 eV, and the worst by 3.9 eV. Sorted afterwards, those with a face that is said to be made neutral by a partly filled plane, or with a warning of a field, did no better than predicting no change, and those with a gap of over 6 eV were about 1.2 eV off. The work and the dipole are unchecked. About a fifth of the library was added after this comparison: most of its magnets, ordered alloys and semimetals, every crystal of over 24 atoms, and those with Pr, Nd or a noble gas.", "properties": {"valence offset": {"bar": "missed, with a mean error in a change of 0.92 eV, against a bar of 0.35 and 1.76 for predicting no change", "least_change_taken_as_resolved": "0.95 eV"}, "conduction offset": {"bar": "missed, with a mean error in a change of 0.70 eV, against a bar of 0.35 and 1.42 for predicting no change", "least_change_taken_as_resolved": "0.95 eV"}}}, "known_limit": "Our DFT code often warns that a k-mesh, which is shifted off Γ, lacks the crystal's symmetry. For 107 bulk crystals with that warning, the HSE06 gaps were within 0.1 eV of VASP's. Its effect on the slabs is untested.", "warnings": ["Nothing tests how far the two crystals would react in time, or whether this interface could be grown. Other faces, endings or oxygen contents can give very different values."], "caution": "Some of these results are doubtful; see the notes after them.", "substrate": {"formula": "CuInO2", "space_group": "R-3m", "lattice_lengths_A": [3.299, 3.299, 17.358], "face": "(01-12)", "cells_in_the_ending": 1, "outer_planes_before_relaxing": "O, CuIn at 0.6 Å, O at 1.1 Å, O at 2.7 Å", "on_the_relaxed_bare_face": "each element's outermost atom lies at a depth of 0.0 Å for O, 0.6 Å for Cu and 0.6 Å for In", "hse06_gap_eV": 1.68, "r2scan_rvv10_gap_without_spin_orbit_coupling_eV": 0.66, "spin_orbit_coupling_included": true, "bare_ionisation_energy_eV": 5.67, "bare_electron_affinity_eV": 3.98}, "film": {"formula": "GeTe", "space_group": "R3m", "lattice_lengths_A": [4.177, 4.177, 10.751], "face": "(11-20)", "cells_in_the_ending": 1, "outer_planes_before_relaxing": "GeTe, GeTe at 2.1 Å", "on_the_relaxed_bare_face": "each element's outermost atom lies at a depth of 0.0 Å for Te and 0.2 Å for Ge", "note": "The lattice lengths are the unstrained crystal's, and the bare levels the strained film's.", "hse06_gap_eV": 0.6, "r2scan_rvv10_gap_without_spin_orbit_coupling_eV": 0.55, "spin_orbit_coupling_included": true, "bare_ionisation_energy_eV": 4.66, "bare_electron_affinity_eV": 4.06}, "fit": "3 cells of GeTe(11-20) on 4 of CuInO₂(01-12), with [2-201] along [01-1-1], in 80.4 Å² and 210 atoms; the film is strained by +4.1% and −0.7% in the plane and −1.2% along its normal", "values": {"valence_offset_eV": 1.39, "conduction_offset_eV": 0.31, "work_of_separation_J_per_m2": 0.79, "shortest_distance_across_A": 2.02, "interface_dipole_eV": 0.39, "alignment": "staggered (type II), with the lower conduction edge in CuInO₂ and the higher valence edge in GeTe"}, "standard_errors": {}, "definitions": {"valence_offset_eV": "The film's valence edge less the substrate's.", "conduction_offset_eV": "The film's conduction edge less the substrate's.", "work_of_separation_J_per_m2": "The energy to part the interface into two relaxed slabs, with the film still strained.", "shortest_distance_across_A": "The shortest distance between an atom of the substrate and one of the film.", "interface_dipole_eV": "How far joining raises the film's levels against the substrate's, from where a common vacuum level puts them."}, "search": ["the learned potential PET-MAD, with D3's dispersion, relaxed 32 placings, and has a work of separation of 0.73 J/m² for this one", "CuInO₂ ends, before relaxing and in one cell of its face, in O, CuIn at 0.6 Å, O at 1.1 Å, O at 2.7 Å", "GeTe ends, before relaxing and in one cell of its face, in GeTe, GeTe at 2.1 Å"], "other_endings": [], "bonding": "shortest distance across 2.02 Å (Ge–O, the film's atom first); contacts within 1.17 times their covalent radii and 0.7 Å of both atoms' shortest: Ge–O 2.5 per nm² at 2.02 Å, Te–In 3.7 per nm² at 2.89–2.98 Å", "structure": {"cell_A": [[0.0, 6.091, 0.0], [-13.197, 0.0, 0.0], [0.0, 0.0, 60.48]], "symbols": "O Cu In O O Cu In O O Cu In O O Cu In O O Cu In O O Cu In O O Cu In O O Cu In O O Cu In O O Cu In O O Cu In O O Cu In O O Cu In O O Cu In O O Cu In O O Cu In O O Cu In O O Cu In O O Cu In O O Cu In O O Cu In O O Cu In O O Cu In O O Cu In O O Cu In O O Cu In O O Cu In O O Cu In O O Cu In O O Cu In O O Cu In O O Cu In O O Cu In O O Cu In O O Cu In O O Cu In O Ge Te Ge Te Ge Te Ge Te Ge Te Ge Te Ge Te Ge Te Ge Te Ge Te Ge Te Ge Te Ge Te Ge Te Ge Te Ge Te Ge Te Ge Te Ge Te Ge Te Ge Te Ge Te Ge Te Ge Te Ge Te Ge Te Ge Te Ge Te Ge Te Ge Te Ge Te Ge Te Ge Te", "substrate_atoms": 144, "positions_from_the_learned_potential_A": [[-6.6, 0.64, 7.46], [-6.6, 5.0, 8.06], [-8.25, 1.77, 8.06], [-6.6, 3.21, 8.48], [-8.25, 1.6, 10.21], [-8.25, 5.95, 10.77], [-6.6, 2.92, 10.67], [-8.25, 4.2, 11.27], [-6.6, 2.47, 12.82], [-6.6, 0.73, 13.39], [-8.25, 3.78, 13.39], [-6.6, 5.08, 13.97], [-8.25, 3.36, 15.53], [-8.25, 1.62, 16.11], [-6.6, 4.67, 16.11], [-8.25, 5.98, 16.68], [-6.6, 4.26, 18.25], [-6.6, 2.52, 18.82], [-8.25, 5.56, 18.82], [-6.6, 0.78, 19.39], [-8.25, 5.15, 20.96], [-8.25, 3.41, 21.54], [-6.6, 0.37, 21.54], [-8.25, 1.67, 22.11], [-6.6, 6.04, 23.68], [-6.6, 4.3, 24.25], [-8.25, 1.26, 24.25], [-9.9, 2.57, 24.82], [-8.25, 0.81, 26.37], [-8.26, 5.18, 26.97], [-6.61, 2.15, 26.93], [-8.26, 3.43, 27.52], [-6.56, 1.68, 29.03], [-9.87, 5.91, 29.51], [-8.24, 3.01, 29.68], [-9.89, 4.21, 30.18], [-3.3, 0.64, 7.46], [-3.3, 5.0, 8.06], [-4.95, 1.77, 8.06], [-3.3, 3.21, 8.48], [-4.95, 1.6, 10.21], [-4.95, 5.95, 10.77], [-3.3, 2.92, 10.67], [-4.95, 4.2, 11.27], [-3.3, 2.47, 12.82], [-3.3, 0.73, 13.39], [-4.95, 3.78, 13.39], [-3.3, 5.08, 13.97], [-4.95, 3.36, 15.53], [-4.95, 1.62, 16.11], [-3.3, 4.67, 16.11], [-4.95, 5.98, 16.68], [-3.3, 4.26, 18.25], [-3.3, 2.52, 18.82], [-4.95, 5.56, 18.82], [-3.3, 0.78, 19.39], [-4.95, 5.15, 20.96], [-4.95, 3.41, 21.54], [-3.3, 0.37, 21.54], [-4.95, 1.67, 22.11], [-3.3, 6.04, 23.68], [-3.3, 4.3, 24.25], [-4.95, 1.26, 24.25], [-6.6, 2.57, 24.82], [-4.93, 0.87, 26.38], [-4.94, 5.24, 26.98], [-3.28, 2.21, 26.93], [-4.95, 3.48, 27.47], [-3.37, 1.74, 29.03], [-6.53, 5.98, 29.44], [-4.99, 3.06, 29.59], [-6.57, 4.29, 30.13], [-0.0, 0.64, 7.46], [-13.2, 5.0, 8.06], [-1.65, 1.77, 8.06], [-13.2, 3.21, 8.48], [-1.65, 1.6, 10.21], [-1.65, 5.95, 10.77], [-0.0, 2.92, 10.67], [-1.65, 4.2, 11.27], [-0.0, 2.47, 12.82], [-0.0, 0.73, 13.39], [-1.65, 3.78, 13.39], [-0.0, 5.08, 13.97], [-1.65, 3.36, 15.53], [-1.65, 1.62, 16.11], [-0.0, 4.67, 16.11], [-1.65, 5.98, 16.68], [-0.0, 4.26, 18.25], [-0.0, 2.52, 18.82], [-1.65, 5.56, 18.82], [-0.0, 0.78, 19.39], [-1.65, 5.15, 20.96], [-1.65, 3.41, 21.54], [-0.0, 0.37, 21.54], [-1.65, 1.67, 22.11], [-0.0, 6.04, 23.68], [-0.0, 4.3, 24.25], [-1.65, 1.26, 24.25], [-3.3, 2.57, 24.82], [-1.65, 0.85, 26.4], [-1.63, 5.23, 27.08], [-0.01, 2.16, 26.97], [-1.63, 3.48, 27.64], [-0.02, 1.66, 29.1], [-3.43, 6.04, 29.42], [-1.65, 2.93, 29.79], [-3.38, 4.37, 30.21], [-9.9, 0.64, 7.46], [-9.9, 5.0, 8.06], [-11.55, 1.77, 8.06], [-9.9, 3.21, 8.48], [-11.55, 1.6, 10.21], [-11.55, 5.95, 10.77], [-9.9, 2.92, 10.67], [-11.55, 4.2, 11.27], [-9.9, 2.47, 12.82], [-9.9, 0.73, 13.39], [-11.55, 3.78, 13.39], [-9.9, 5.08, 13.97], [-11.55, 3.36, 15.53], [-11.55, 1.62, 16.11], [-9.9, 4.67, 16.11], [-11.55, 5.98, 16.68], [-9.9, 4.26, 18.25], [-9.9, 2.52, 18.82], [-11.55, 5.56, 18.82], [-9.9, 0.78, 19.39], [-11.55, 5.15, 20.96], [-11.55, 3.41, 21.54], [-9.9, 0.37, 21.54], [-11.55, 1.67, 22.11], [-9.9, 6.04, 23.68], [-9.9, 4.3, 24.25], [-11.55, 1.26, 24.25], [-13.2, 2.57, 24.82], [-11.56, 0.82, 26.4], [-11.55, 5.19, 27.03], [-9.9, 2.12, 26.95], [-11.55, 3.43, 27.58], [-9.85, 1.6, 29.06], [-0.04, 5.97, 29.57], [-11.48, 2.9, 29.7], [-0.01, 4.3, 30.38], [-3.1, 4.73, 52.76], [-3.11, 2.03, 53.02], [-1.01, 1.83, 51.17], [-0.86, 5.04, 50.98], [-3.33, 4.72, 48.72], [-3.12, 1.99, 48.79], [-1.2, 1.79, 46.75], [-0.94, 5.03, 46.75], [-3.4, 4.83, 44.69], [-3.14, 1.99, 44.69], [-1.2, 1.79, 42.62], [-0.94, 5.03, 42.62], [-3.4, 4.83, 40.56], [-3.14, 1.99, 40.56], [-1.2, 1.79, 38.5], [-0.94, 5.03, 38.5], [-3.34, 4.76, 36.47], [-3.11, 1.97, 36.4], [-1.03, 1.78, 34.38], [-0.87, 4.99, 34.31], [-3.14, 4.68, 32.2], [-2.87, 1.9, 32.26], [-7.5, 4.73, 52.76], [-7.51, 2.03, 53.02], [-5.41, 1.83, 51.17], [-5.26, 5.04, 50.98], [-7.73, 4.72, 48.72], [-7.52, 1.99, 48.79], [-5.6, 1.79, 46.75], [-5.34, 5.03, 46.75], [-7.8, 4.83, 44.69], [-7.54, 1.99, 44.69], [-5.6, 1.79, 42.62], [-5.34, 5.03, 42.62], [-7.8, 4.83, 40.56], [-7.54, 1.99, 40.56], [-5.6, 1.79, 38.5], [-5.34, 5.03, 38.5], [-7.85, 4.85, 36.4], [-7.49, 1.96, 36.39], [-5.62, 2.01, 34.28], [-5.38, 4.8, 34.08], [-7.68, 5.08, 32.37], [-7.67, 1.74, 32.35], [-11.9, 4.73, 52.76], [-11.91, 2.03, 53.02], [-9.81, 1.83, 51.17], [-9.66, 5.04, 50.98], [-12.13, 4.72, 48.72], [-11.92, 1.99, 48.79], [-10.0, 1.79, 46.75], [-9.74, 5.03, 46.75], [-12.2, 4.83, 44.69], [-11.94, 1.99, 44.69], [-10.0, 1.79, 42.62], [-9.74, 5.03, 42.62], [-12.2, 4.83, 40.56], [-11.94, 1.99, 40.56], [-10.0, 1.79, 38.5], [-9.74, 5.03, 38.5], [-12.16, 4.81, 36.41], [-11.93, 2.0, 36.46], [-9.87, 2.05, 34.28], [-9.73, 4.91, 34.35], [-12.25, 4.73, 32.15], [-11.91, 1.94, 32.41]], "relaxed_positions_A": [[-6.6, 0.64, 7.46], [-6.6, 5.0, 8.06], [-8.25, 1.77, 8.06], [-6.6, 3.21, 8.48], [-8.25, 1.6, 10.21], [-8.25, 5.95, 10.77], [-6.6, 2.92, 10.67], [-8.25, 4.2, 11.27], [-6.6, 2.47, 12.82], [-6.6, 0.73, 13.39], [-8.25, 3.78, 13.39], [-6.6, 5.08, 13.97], [-8.25, 3.36, 15.53], [-8.25, 1.62, 16.11], [-6.6, 4.67, 16.11], [-8.25, 5.98, 16.68], [-6.6, 4.26, 18.25], [-6.6, 2.52, 18.82], [-8.25, 5.56, 18.82], [-6.6, 0.78, 19.39], [-8.25, 5.15, 20.96], [-8.25, 3.41, 21.54], [-6.6, 0.37, 21.54], [-8.25, 1.67, 22.11], [-6.6, 6.04, 23.68], [-6.6, 4.3, 24.25], [-8.25, 1.26, 24.25], [-9.9, 2.57, 24.82], [-8.24, 0.82, 26.37], [-8.25, 5.18, 26.96], [-6.6, 2.15, 26.93], [-8.25, 3.43, 27.52], [-6.56, 1.69, 29.04], [-9.85, 5.93, 29.53], [-8.23, 3.03, 29.67], [-9.89, 4.23, 30.18], [-3.3, 0.64, 7.46], [-3.3, 5.0, 8.06], [-4.95, 1.77, 8.06], [-3.3, 3.21, 8.48], [-4.95, 1.6, 10.21], [-4.95, 5.95, 10.77], [-3.3, 2.92, 10.67], [-4.95, 4.2, 11.27], [-3.3, 2.47, 12.82], [-3.3, 0.73, 13.39], [-4.95, 3.78, 13.39], [-3.3, 5.08, 13.97], [-4.95, 3.36, 15.53], [-4.95, 1.62, 16.11], [-3.3, 4.67, 16.11], [-4.95, 5.98, 16.68], [-3.3, 4.26, 18.25], [-3.3, 2.52, 18.82], [-4.95, 5.56, 18.82], [-3.3, 0.78, 19.39], [-4.95, 5.15, 20.96], [-4.95, 3.41, 21.54], [-3.3, 0.37, 21.54], [-4.95, 1.67, 22.11], [-3.3, 6.04, 23.68], [-3.3, 4.3, 24.25], [-4.95, 1.26, 24.25], [-6.6, 2.57, 24.82], [-4.93, 0.87, 26.37], [-4.94, 5.24, 26.96], [-3.28, 2.21, 26.93], [-4.95, 3.49, 27.47], [-3.36, 1.75, 29.02], [-6.52, 6.0, 29.48], [-4.98, 3.06, 29.59], [-6.56, 4.3, 30.13], [-0.0, 0.64, 7.46], [-13.2, 5.0, 8.06], [-1.65, 1.77, 8.06], [-13.2, 3.21, 8.48], [-1.65, 1.6, 10.21], [-1.65, 5.95, 10.77], [-0.0, 2.92, 10.67], [-1.65, 4.2, 11.27], [0.0, 2.47, 12.82], [0.0, 0.73, 13.39], [-1.65, 3.78, 13.39], [0.0, 5.08, 13.97], [-1.65, 3.36, 15.53], [-1.65, 1.62, 16.11], [0.0, 4.67, 16.11], [-1.65, 5.98, 16.68], [0.0, 4.26, 18.25], [0.0, 2.52, 18.82], [-1.65, 5.56, 18.82], [0.0, 0.78, 19.39], [-1.65, 5.15, 20.96], [-1.65, 3.41, 21.54], [0.0, 0.37, 21.54], [-1.65, 1.67, 22.11], [0.0, 6.04, 23.68], [0.0, 4.3, 24.25], [-1.65, 1.26, 24.25], [-3.3, 2.57, 24.82], [-1.65, 0.86, 26.4], [-1.64, 5.23, 27.07], [-0.0, 2.17, 26.97], [-1.63, 3.48, 27.64], [-0.02, 1.68, 29.11], [-3.42, 6.05, 29.43], [-1.66, 2.94, 29.78], [-3.36, 4.38, 30.21], [-9.9, 0.64, 7.46], [-9.9, 5.0, 8.06], [-11.55, 1.77, 8.06], [-9.9, 3.21, 8.48], [-11.55, 1.6, 10.21], [-11.55, 5.95, 10.77], [-9.9, 2.92, 10.67], [-11.55, 4.2, 11.27], [-9.9, 2.47, 12.82], [-9.9, 0.73, 13.39], [-11.55, 3.78, 13.39], [-9.9, 5.08, 13.97], [-11.55, 3.36, 15.53], [-11.55, 1.62, 16.11], [-9.9, 4.67, 16.11], [-11.55, 5.98, 16.68], [-9.9, 4.26, 18.25], [-9.9, 2.52, 18.82], [-11.55, 5.56, 18.82], [-9.9, 0.78, 19.39], [-11.55, 5.15, 20.96], [-11.55, 3.41, 21.54], [-9.9, 0.37, 21.54], [-11.55, 1.67, 22.11], [-9.9, 6.04, 23.68], [-9.9, 4.3, 24.25], [-11.55, 1.26, 24.25], [-13.2, 2.57, 24.82], [-11.56, 0.83, 26.4], [-11.55, 5.19, 27.02], [-9.89, 2.12, 26.96], [-11.55, 3.43, 27.58], [-9.83, 1.61, 29.07], [-0.05, 5.99, 29.59], [-11.47, 2.91, 29.7], [-0.02, 4.31, 30.38], [-3.12, 4.68, 52.73], [-3.13, 1.98, 52.98], [-1.03, 1.79, 51.14], [-0.88, 4.99, 50.95], [-3.35, 4.67, 48.68], [-3.14, 1.95, 48.76], [-1.22, 1.74, 46.71], [-0.96, 4.99, 46.71], [-3.42, 4.78, 44.65], [-3.16, 1.94, 44.65], [-1.22, 1.74, 42.59], [-0.96, 4.99, 42.59], [-3.42, 4.78, 40.53], [-3.16, 1.94, 40.53], [-1.22, 1.74, 38.46], [-0.96, 4.99, 38.46], [-3.39, 4.74, 36.47], [-3.15, 1.93, 36.39], [-1.08, 1.75, 34.38], [-0.89, 4.99, 34.31], [-3.17, 4.7, 32.19], [-2.91, 1.93, 32.25], [-7.52, 4.68, 52.73], [-7.53, 1.98, 52.98], [-5.43, 1.79, 51.14], [-5.28, 4.99, 50.95], [-7.75, 4.67, 48.68], [-7.54, 1.95, 48.76], [-5.62, 1.74, 46.71], [-5.36, 4.99, 46.71], [-7.82, 4.78, 44.65], [-7.56, 1.94, 44.65], [-5.62, 1.74, 42.59], [-5.36, 4.99, 42.59], [-7.82, 4.78, 40.53], [-7.56, 1.94, 40.53], [-5.62, 1.74, 38.46], [-5.36, 4.99, 38.46], [-7.85, 4.86, 36.4], [-7.51, 1.96, 36.39], [-5.67, 2.06, 34.28], [-5.4, 4.88, 34.11], [-7.69, 5.06, 32.41], [-7.68, 1.8, 32.34], [-11.92, 4.68, 52.73], [-11.93, 1.98, 52.98], [-9.83, 1.79, 51.14], [-9.68, 4.99, 50.95], [-12.15, 4.67, 48.68], [-11.94, 1.95, 48.76], [-10.02, 1.74, 46.71], [-9.76, 4.99, 46.71], [-12.22, 4.78, 44.65], [-11.96, 1.94, 44.65], [-10.02, 1.74, 42.59], [-9.76, 4.99, 42.59], [-12.22, 4.78, 40.53], [-11.96, 1.94, 40.53], [-10.02, 1.74, 38.46], [-9.76, 4.99, 38.46], [-12.19, 4.8, 36.4], [-11.94, 2.0, 36.44], [-9.89, 2.1, 34.26], [-9.71, 4.98, 34.36], [-12.28, 4.73, 32.11], [-11.9, 1.96, 32.39]], "largest_force_eV_per_A": 0.021}, "notes_on_the_results": {"warnings": ["The comparison with measurements had no search of the whole zone, and took every spin–orbit shift from r²SCAN, so it doesn't test how the edges of GeTe are found here."]}, "run_times": ["structure search with the learned potential PET-MAD and D3 (210 atoms): 405 s on 16 vCPUs (AMD EPYC).", "r²SCAN+rVV10 potentials and edges of a bulk crystal in our DFT code, 2 runs (2 to 4 atoms): 5 to 11 s each on 16 vCPUs (AMD EPYC).", "HSE06 band edges of a bulk crystal in our DFT code, 2 runs (2 to 4 atoms): 9 to 11 s each on 16 vCPUs (AMD EPYC).", "r²SCAN+rVV10 relaxation of a slab in our DFT code, 3 runs (66 to 210 atoms): 130 to 1,215 s each on 16 vCPUs (AMD EPYC, Intel Xeon).", "r²SCAN+rVV10 single point of a slab in our DFT code, 3 runs (66 to 210 atoms): 58 to 512 s each on 16 vCPUs (AMD EPYC).", "HSE06 band edges of CuInO₂, at listed points and over the zone, in our DFT code (4 atoms): 18 s on 16 vCPUs (Intel Xeon).", "HSE06 band edges of GeTe, at listed points and over the zone, in our DFT code (2 atoms): 11 s on 16 vCPUs (AMD EPYC).", "HSE06 band edges of GeTe over the zone, without and with spin–orbit coupling, each started from r²SCAN, in our DFT code (2 atoms): 110 s on 16 vCPUs (Intel Xeon)."]}